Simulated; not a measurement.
{"formula": "Gd(TeO3)Br", "space_group": "Pnma", "property": "magnetic ordering temperature, exchange couplings and magnons", "method": {"name": "r²SCAN fit to collinear orders' energies, with a classical Monte Carlo", "program": "The DFT code and UppASD 6.0.2", "known_error": "Our tests had too few crystals with such spins to give its error."}, "notes": ["These values belong to the calculated collinear order, which may well not be the real one, and another order would have others.", "The couplings are from the energies of collinear orders, with the relaxed crystal held. 15 runs were made, in cells of up to 48 atoms. The k-meshes have 12 to 24 points.", "The model leaves out anisotropy, which can hold a collinear order against a small gain.", "The Curie–Weiss temperature is much rougher than an ordering temperature, and can have the wrong sign where couplings compete.", "A coupling's neighbours are the number of such pairs that an atom of its first site has, on average.", "With the same couplings, quantum spins S would have mean-field and Curie–Weiss temperatures (S + 1)/S times as large as these classical ones.", "The model leaves out the spins' dipolar energy, which matters where they order at a few kelvin.", "The values leave out spin–orbit coupling.", "The remaining notes are on the crystal's structure and ground state.", "The gap in r²SCAN is typically 20 to 30% too narrow, by our tests.", "r²SCAN can choose the wrong magnetic order, or give one to a crystal that really has none."], "caution": "Some of these results are doubtful; see the notes after them.", "values": {"neel_temperature_K": null, "mean_field_temperature_K": null, "curie_weiss_temperature_K": -0.71, "model_keeps_the_order": false, "magnon_bandwidth_meV": null, "mean_spins_with_what_they_induce_μB": {"Gd": 7.0}, "chief_couplings": [{"pair": "Gd–Gd", "distance_Å": 3.86, "neighbours": 2, "spins": "opposed", "J_meV": -0.04}, {"pair": "Gd–Gd", "distance_Å": 5.67, "neighbours": 2, "spins": "opposed", "J_meV": -0.04}, {"pair": "Gd–Gd", "distance_Å": 6.31, "neighbours": 4, "spins": "parallel", "J_meV": 0.0}, {"pair": "Gd–Gd", "distance_Å": 6.44, "neighbours": 2, "spins": "opposed", "J_meV": 0.0}, {"pair": "Gd–Gd", "distance_Å": 7.05, "neighbours": 2, "spins": "parallel", "J_meV": -0.02}, {"pair": "Gd–Gd", "distance_Å": 7.05, "neighbours": 2, "spins": "opposed", "J_meV": 0.0}, {"pair": "Gd–Gd", "distance_Å": 7.58, "neighbours": 2, "spins": "parallel", "J_meV": 0.0}]}, "structure": {"cell": {"a": 7.58, "b": 7.044, "c": 9.425}, "sites": [["Gd", "4c", 0.0987, 0.25, 0.0264], ["Te", "4c", 0.193, 0.25, 0.6318], ["Br", "4c", 0.4463, 0.25, 0.1809], ["O", "4c", 0.2467, 0.25, 0.8237], ["O", "8d", 0.1414, 0.5679, 0.0686]], "relaxed_in": "r²SCAN", "starting_structure": "a guess, made by putting other elements into another crystal's structure, and relaxing or resizing it with learned potentials"}, "ground_state": {"method": "r²SCAN", "program": "dft", "energy_above_hull_meV_per_atom": 0, "magnetic_order": "antiferromagnetic", "kind_of_order_is_decided_in_this_method": false}, "notes_on_the_results": {"notes": ["They are fitted to E = −Σ J e·e over pairs of unit vectors, so a positive J favours parallel spins. There are 7 couplings, out to 7.6 Å, which take in those of longer bonds. The fit misses the energies by 0.00 meV per spin, where those energies span 0.15 meV per spin.", "All of one atom's couplings add up to: Gd +0.13 meV. In such a sum each counts as positive where it favours this order. In the model, parallel spins lie 0.15 meV per spin above this order, with the structure held.", "Cooled in UppASD, the model ends in a spiral or canted state, 0.01 meV per spin below this order. That gain is 8.5% of the cooled state's energy. In that state the Gd–Gd pairs at 3.86 Å that are opposed in this order have a mean cosine of −0.59, and the Gd–Gd pairs at 7.05 Å that are parallel in this order have a mean cosine of −0.31.", "In a classical Monte Carlo (UppASD) the cooled state orders at 0.27 K, against 0.53 K in mean field. Since that state isn't the collinear order that was calculated, neither of its temperatures is given as a value.", "The remaining notes are on the crystal's structure and ground state.", "The magnetic order is undecided, since the lowest states are too close to rank with confidence."]}, "run_times": {"this_property": ["r²SCAN single point, 3 runs (24 atoms, 24 k-points, spin-polarised): 85 to 96 s each on 4 vCPUs (Intel Xeon), summing to 4.6 min.", "r²SCAN single point, 12 runs (spin-polarised): from 16 s (24 atoms, 24 k-points) to 39 s (48 atoms, 16 k-points) on 16 vCPUs (Intel Xeon), summing to 5.6 min.", "UppASD, classical Heisenberg Monte Carlo temperature scan with the model's ground state (4 spins and 32 couplings per cell, supercells of some thousands of spins): 21 s on 16 vCPUs (Intel Xeon).", "Together these used 1.9 vCPU-hours."]}}